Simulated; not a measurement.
{"film": "amorphous Ga–Zn oxide (Ga:Zn = 1:2)", "defect": "a doubly ionised oxygen vacancy", "series": "Oxygen vacancies in whole cells of amorphous In–Ga–Zn oxides, from film to film", "method": "Plane-wave PAW DFT in our DFT code, at the one k-point (¼, ¼, ¼) and at the film's own fixed lattice. r²SCAN found the structures, with the middle of a smooth cutoff at 330 eV in the searches and then at 540 eV. HSE06, DD-PBE0 and HISS are single points at those structures, at 510 eV. DD-PBE0 has 1/ε∞ = 0.302 of exact exchange, by the film's calculated ε∞, and HISS is a double range-separated hybrid. An even number of electrons was relaxed without spin, and then tested for a lower magnetic state in r²SCAN, but not in the hybrids. \"HSE06, relaxed\" has each structure converged again in HSE06. The search alone was at the k-point (½, ½, ½). A site is named by the metals about its O in the perfect film. A vacancy's site is the O's place that is left over when all O are matched to those by the least movement. The vacancy was relaxed at every O, and again with each near O halfway into it. Further starts came from a learned potential, which relaxed nine hard shakes at every O, and annealed the 16 lowest sites for 16 ps at up to 900 K. The neutral vacancy was relaxed at every O and about the lowest ionised forms, with metals drawn together, but had no anneal of its own, which may raise the level. A neutral form counts only if it keeps its electrons, though one that gives them to the conduction band may lie lower. A minimum or a hop wasn't kept if its atoms that move over 0.5 Å (16 or more, for a neutral form) form a chain across the cell, and so join their own images. A glass can relax for good when it's disturbed. So at low or limiting minima the defect was undone and the film relaxed, and any gain of over 0.05 eV was added back there, and at each minimum that is nearer to that film than to the first. That test can miss a gain, so a low site may still owe some of its depth to one. It can also find a gain that a form hadn't taken, which puts that form too high. A vacancy's O was put back in its own place and in other holes, 24 of them for the lowest sites. Hops between those minima were then tried in rounds, the likeliest to carry the flow first, by nudged elastic bands, and each saddle was converged and relaxed down both sides. It gets the lesser of their gains, and lies no lower than either. A converged elastic band also joins its own ends, at its top, and a low one that failed to was run longer, with twice the images. A band can step over a narrow saddle or a gain, or pass through a minimum or a hop that spans the cell, and so may join its ends too low. A minimum's chain across the cell was counted from the first film. But once the search had ended, up to two refused minima of charge +2 were tested further, if they lay over 0.05 eV under the lowest and had no chain as counted from a film that had relaxed for good. Each was kept if it stayed that low after more tests for a gain, and also after allowing for its change against plain vacancies in a cell four times as large. A gain that those tests found was also added back at any kept minimum that is nearer to its film than to every earlier one. The long-range barrier is the top of the lowest way that was found from a site to its own periodic image, over the cell's lowest site, without the zero-point energy. The diffusivity D is that of one defect in equilibrium on the whole periodic network, as the mean of three axes. The search aims at the lowest way in any direction, so D is often that of one channel, which repeats from cell to cell. Rates are from harmonic transition-state theory with quantum modes and no thermal expansion, times Skodje and Truhlar's tunnelling factor for a parabolic barrier. A prefactor is one saddle's rate divided by exp(−barrier/kT), so it includes the zero-point energy, which the barrier leaves out. Every method's rate has r²SCAN's prefactor, in which any other mode within 15 cm⁻¹ of zero counts as 15. The modes are the whole cell's, at the search's settings. A site's share of the time includes its vibrations' free energy, and a rate from the lowest site counts only for that site's share. Only the sites and saddles that matter most were converged at 540 eV, and have their own hybrids and modes. The rest keep the search's energies, moved as those moved on average, though a hybrid can reorder them by a few tenths of an eV. A linear fit of ours, of the hybrids' energies to interatomic distances, then picked any further minima of charge +2 that a hybrid might put under the lowest, and up to three of those were converged too. One was passed over if it lay in another relaxed film, or if its own or a neighbour's undoing showed a gain in r²SCAN, or by that fit one of over half its depth in a hybrid. No value is the fit's. It also picked saddles to converge, where their assumed heights made a hybrid's way across seem too low or too high. A step's free energy is never taken as lower than that of either end. Where unconverged minima more than halved D in that way, the weightiest were converged too. A missed hop would make D too low, and a missed deeper site too high. A real film also has rarer and deeper sites than one cell, and other defects that trap, so fewer defects should move more slowly there. A formation energy has the Fermi level at the same method's conduction edge, with the atoms at rest, counts O from ½O₂ and H from ½H₂, and has Kumagai and Oba's correction for a charge's images, as the mean over the cell's converged structures at that charge. The level is the Fermi level at which the lowest forms that were found at the two charges tie, wherever they lie in the cell. It's counted from that edge, so one in the gap is negative. D is the vacancy's, as the net flow of O that it carries, and not a tracer's. D at the edge is for the Fermi level at the conduction edge, if the ionised vacancy freely becomes the cell's lowest neutral one, which is assumed not to move. That one's hops would raise it, and a lower neutral form would lower it. It leaves out the charge +1, and the change in vibrations between those two. In, Ga and Zn count as bonded to O within 2.65, 2.35 and 2.5 Å, and to H within 2.45, 2.2 and 2.25. A bond to O is broken or made if it passes that by 0.15 Å on both sides.", "film's_making": "The film is modelled by 7 cubic, periodic and stoichiometric cells of 156 atoms, with no surface and no hydrogen of their own. A learned potential cooled each from a melt, at 30 K/ps from 1,900 to 700 K, at no pressure. Most compositions were cooled more slowly, but those like this one then tend to crystallise. 1 more of this film's cells was dropped for beginning to crystallise. r²SCAN relaxed the cells to zero pressure, though a cube keeps a shear stress of about 1 GPa, and aged them: it put a vacancy (neutral, and +2) or a proton at each O, or a hydride beside each metal atom, relaxed, undid that and relaxed again, and kept any form that was over 0.04 eV lower with no O–O or metal–metal bond. A wider search can still find lower ones. A sputtered or ALD film isn't made so, and its structure may differ.", "known_errors": "An ionised vacancy's change fills much of so small a cell, so one cell's figures are rough. In six cells of different compositions, r²SCAN's search went on with more starts at every O, about 65% more hops and a longer anneal at 1,000 K. That found a lower way across in three, by 0.10 to 0.32 eV, and moved the barrier by 0.13 eV (root mean square; 9%) and D at 300 °C by 0.9 of a decade. In 12 cells the lowest site and the two weightiest saddles were converged again in a cell eight times as large, in r²SCAN at the lower cutoff and with no new search. The heights of 19 saddles moved by 0.27 eV (root mean square; 19% of the mean barrier), and by up to 0.8, while 5 didn't converge. None of those cells was of lowered density. A minimum that is nearer to several relaxed films than to the first takes the greatest of their gains, which may be too much. At the search's own sites every method takes r²SCAN's gain, which the lowest has in about a third of the cells. Some of a site's depth in a hybrid may be a gain of the film's that r²SCAN lacks. The remaining tests were of single hops in such films. At the full cutoff and with opposite finite differences, 12 hops' r²SCAN prefactors moved by 0.08 of a decade (root mean square; 20%), but the harmonic approximation itself wasn't tested. At the same structures, 31 r²SCAN barriers differed in VASP by 0.05 eV (root mean square; 6%). Against the RPA at the same structures, 36 barriers of defects with H were on average 12% lower in r²SCAN, and 7 to 8% in HSE06 and DD-PBE0, while HISS's scattered by 12%. For 24 of bare vacancies, the root mean square difference was 5% in HSE06 and DD-PBE0, 10% in r²SCAN and 14% in HISS.", "lab_check": "We found no measured barrier or rate that is known to be this defect's, so these values are unchecked. Models of films' anneals and transistors' drift that were built on like calculations have missed their tests against measurements.", "cell": {"name": "cell 5", "atoms": "Ga24 Zn48 O84", "side_Å": 12.67, "film's_density_g/cm³": 5.14, "defects_per_cm³": "5e+20"}, "search": "631 relaxations and 630 tried hops gave 530 minima and 335 saddles that were kept. Of those, 4 sites and 8 tops were converged at 540 eV and kept, which in r²SCAN at 300 °C have 98% of the defect's time and 85% of the resistance. The main ones are given.", "lowest_sites": [{"site": "O 129 (GaZn3)", "film's_change": {"furthest_move": "Zn by 1.58 Å", "move_over_0.5_Å": "5 Zn, 4 O and 1 Ga", "bonds_broken": "4 Zn–O", "bonds_made": "1 Ga–O and 5 Zn–O"}, "over_the_lowest_eV": {"r²SCAN": 0.0, "HSE06": 0.0, "DD-PBE0": 0.0, "HISS": 0.0, "HSE06, relaxed": 0.0}, "share_of_the_defect's_time_in_r²SCAN": {"100 °C": "84%", "400 °C": "62%"}}, {"site": "O 129 (GaZn3)", "film's_change": {"furthest_move": "Zn by 1.56 Å", "move_over_0.5_Å": "4 Zn, 4 O and 1 Ga", "bonds_broken": "4 Zn–O", "bonds_made": "1 Ga–O and 4 Zn–O"}, "over_the_lowest_eV": {"r²SCAN": 0.06, "HSE06": 0.05, "DD-PBE0": 0.06, "HISS": 0.07, "HSE06, relaxed": 0.05}, "share_of_the_defect's_time_in_r²SCAN": {"100 °C": "15%", "400 °C": "24%"}}], "lowest_way_across_in_r²SCAN": {"steps": 18, "sites": "O 128 (Ga3), O 119 (Ga2Zn), O 96 (Ga2Zn2), O 131 (Ga2Zn2), O 140 (Ga2Zn2), O 126 (GaZn2), O 128 (Ga3)"}, "limiting_steps": [{"step": "O moves into the vacancy", "top": "a saddle", "sites": ["Ga2Zn", "GaZn2"], "O_moves_Å": 1.92, "film's_change": {"furthest_move": "O by 1.92 Å", "move_over_0.5_Å": "4 O and 1 Ga", "bonds_broken": "3 Zn–O", "bonds_made": "2 Ga–O and 1 Zn–O"}, "moving_O's_metals": "Ga at 1.87 Å (4 O), Zn at 2.02 Å (4 O), Ga at 2.20 Å (5 O)", "atoms_within_3.5_Å_of_the_moving_O_xyz": "O 0.00 0.00 0.00; Ga 0.90 -1.48 0.69; Zn 0.62 1.49 -1.22; Ga -1.88 -0.70 0.89; Ga -1.13 -0.55 -2.10; O -0.81 -2.28 0.85; O -1.69 0.84 1.95; O 0.57 -0.05 -2.67; O -2.56 -0.56 -0.86; O 1.96 -2.23 -0.61; O 2.13 2.32 -0.22; Zn -0.03 1.27 3.16; Zn 2.82 1.13 1.57; O 1.55 -1.95 2.40; Ga -2.39 2.32 0.93", "imaginary_wavenumber_cm⁻¹": 79, "over_the_lowest_site_eV": {"r²SCAN": 1.54, "HSE06": 1.68, "DD-PBE0": 1.72, "HISS": 1.8, "HSE06, relaxed": 1.69}, "prefactor_from_r²SCAN's_lowest_site_THz": {"100 °C": 1600.0, "200 °C": 1400.0, "300 °C": 1300.0, "400 °C": 1200.0}, "share_of_the_network's_resistance_in_r²SCAN": {"100 °C": "75%", "400 °C": "54%"}}, {"step": "the film rearranges about the defect", "top": "a saddle", "sites": ["GaZn2", "GaZn2"], "O_moves_Å": 1.43, "film's_change": {"furthest_move": "O by 1.43 Å", "move_over_0.5_Å": "3 O, 1 Ga and 2 Zn", "bonds_broken": "2 Ga–O and 3 Zn–O", "bonds_made": "1 Ga–O and 5 Zn–O"}, "moving_O's_metals": "Ga at 1.83 Å (4 O), Ga at 1.90 Å (4 O)", "atoms_within_3.5_Å_of_the_moving_O_xyz": "O 0.00 0.00 0.00; Ga -0.42 0.16 -1.78; Ga 0.88 0.37 1.65; Zn -1.67 -1.93 0.02; O -2.09 -0.75 -1.55; O 2.20 1.43 0.94; O -0.48 1.42 2.40; Zn -1.24 2.52 0.85; Zn 1.57 2.56 -0.70; O -2.03 -1.44 1.87; O 0.67 -0.73 -2.96; Zn 3.14 0.12 -0.30; Zn 1.57 -2.90 -0.05; O -0.36 -3.26 -0.63; O 1.53 -0.87 2.93; O -1.24 1.52 -2.81; O 2.87 -1.74 -0.74", "imaginary_wavenumber_cm⁻¹": 76, "over_the_lowest_site_eV": {"r²SCAN": 1.5, "HSE06": 1.65, "DD-PBE0": 1.69, "HISS": 1.77, "HSE06, relaxed": 1.65}, "prefactor_from_r²SCAN's_lowest_site_THz": {"100 °C": 1000.0, "200 °C": 890.0, "300 °C": 820.0, "400 °C": 790.0}, "share_of_the_network's_resistance_in_r²SCAN": {"100 °C": "10%", "400 °C": "10%"}}, {"step": "the film rearranges about the defect", "top": "a saddle", "sites": ["Ga3", "Ga2Zn2"], "O_moves_Å": 1.28, "film's_change": {"furthest_move": "O by 1.28 Å", "move_over_0.5_Å": "2 O", "bonds_broken": "1 Zn–O", "bonds_made": "1 Ga–O"}, "moving_O's_metals": "Ga at 1.84 Å (4 O), Zn at 1.97 Å (4 O), Zn at 2.49 Å (5 O)", "atoms_within_3.5_Å_of_the_moving_O_xyz": "O 0.00 0.00 0.00; Ga 1.71 0.63 -0.25; Zn -1.85 0.22 0.65; Zn 0.66 -0.96 2.20; Ga -1.07 1.68 -1.85; O 1.66 2.11 0.85; O -2.32 1.55 -0.61; Ga -0.81 -2.75 0.09; O 2.73 -0.94 -0.03; O 0.78 -2.62 1.10; O -2.26 -1.78 0.62; Zn 1.60 -2.16 -1.21; O 1.10 -0.93 -2.76; O -0.18 -2.90 -1.60; O 2.44 1.39 -1.79; O 1.10 0.70 3.18", "imaginary_wavenumber_cm⁻¹": 179, "over_the_lowest_site_eV": {"r²SCAN": 1.64, "HSE06": 1.8, "DD-PBE0": 1.82, "HISS": 1.85, "HSE06, relaxed": 1.8}, "prefactor_from_r²SCAN's_lowest_site_THz": {"100 °C": 1000.0, "200 °C": 1000.0, "300 °C": 1000.0, "400 °C": 1000.0}, "share_of_the_network's_resistance_in_r²SCAN": {"100 °C": "2%", "400 °C": "6%"}}, {"step": "the film rearranges about the defect", "top": "a saddle", "sites": ["GaZn2", "Ga3"], "O_moves_Å": 0.9, "film's_change": {"furthest_move": "Ga by 1.28 Å", "move_over_0.5_Å": "1 Ga, 1 O and 3 Zn", "bonds_broken": "1 Ga–O and 1 Zn–O", "bonds_made": "1 Ga–O and 2 Zn–O"}, "moving_O's_metals": "Ga at 1.80 Å (4 O), Zn at 1.87 Å (4 O)", "atoms_within_3.5_Å_of_the_moving_O_xyz": "O 0.00 0.00 0.00; Ga -0.44 -0.77 1.57; Zn 0.63 1.76 0.07; Ga -1.34 0.88 -2.22; O -0.06 2.17 -1.87; Zn 1.42 -0.67 -2.64; O -2.09 -1.62 1.60; O 1.81 -2.08 -1.44; O -0.88 0.42 3.04; O -0.45 -0.40 -3.17; O 0.76 -1.71 2.78; O -0.15 3.20 1.13; O 2.61 2.16 0.46", "imaginary_wavenumber_cm⁻¹": 118, "over_the_lowest_site_eV": {"r²SCAN": 1.47, "HSE06": 1.6, "DD-PBE0": 1.61, "HISS": 1.65, "HSE06, relaxed": 1.6}, "prefactor_from_r²SCAN's_lowest_site_THz": {"100 °C": 40.0, "200 °C": 41.0, "300 °C": 42.0, "400 °C": 42.0}, "share_of_the_network's_resistance_in_r²SCAN": {"100 °C": "4%", "400 °C": "2%"}, "sets_the_barrier_in": ["r²SCAN", "HSE06", "DD-PBE0", "HSE06, relaxed"]}, {"step": "the film rearranges about the defect", "top": "a saddle", "sites": ["GaZn2"], "O_moves_Å": 0.4, "film's_change": {"furthest_move": "Ga by 1.07 Å", "move_over_0.5_Å": "2 Ga, 1 O and 1 Zn", "bonds_broken": "2 Ga–O and 2 Zn–O", "bonds_made": "1 Ga–O"}, "moving_O's_metals": "Ga at 1.75 Å (5 O), Zn at 1.91 Å (5 O), Zn at 1.92 Å (5 O)", "atoms_within_3.5_Å_of_the_moving_O_xyz": "O 0.00 0.00 0.00; Ga -0.19 -1.45 -0.96; Zn -0.88 1.13 1.27; Zn 1.69 0.90 -0.02; O 0.70 2.31 0.90; O 0.47 -2.44 0.98; O -1.47 -0.10 -2.31; O -2.64 0.79 -0.03; Ga 1.06 -1.33 2.37; O 2.40 -0.29 1.64; O -1.89 -2.28 -0.77; O -0.31 -0.25 3.07; O 2.91 -0.20 -1.10; O 0.95 2.37 -1.88; Zn -0.86 1.78 -2.53; Ga -2.99 -0.75 -0.99; O 0.77 -2.31 -2.25", "imaginary_wavenumber_cm⁻¹": 107, "over_the_lowest_site_eV": {"r²SCAN": 1.44, "HSE06": 1.56, "DD-PBE0": 1.58, "HISS": 1.66, "HSE06, relaxed": 1.56}, "prefactor_from_r²SCAN's_lowest_site_THz": {"100 °C": 25.0, "200 °C": 23.0, "300 °C": 22.0, "400 °C": 21.0}, "share_of_the_network's_resistance_in_r²SCAN": {"100 °C": "4%", "400 °C": "1%"}, "sets_the_barrier_in": ["HISS"]}], "long-range_barrier_eV": {"r²SCAN": 1.47, "HSE06": 1.6, "DD-PBE0": 1.61, "HISS": 1.66, "HSE06, relaxed": 1.6}, "its_range_across_methods": {"eV": 0.2, "percent_of_their_mean": 12}, "that_barrier_plus_the_lowest_site's_formation_energy_eV": {"r²SCAN": 4.42, "HSE06": 4.86, "DD-PBE0": 5.97, "HISS": 5.99, "HSE06, relaxed": 4.88}, "plainly_relaxed_vacancies_over_the_lowest_site_in_r²SCAN_eV": {"least": 0.39, "median": 1.68}, "level_(+2/0)_between_the_lowest_forms,_from_the_conduction_edge_eV": {"r²SCAN": 0.01, "HSE06": -0.18, "DD-PBE0": -0.65, "HISS": -0.45, "HSE06, relaxed": -0.19}, "diffusivity": {"100 °C": {"log10_of_D_in_cm²/s": {"r²SCAN": -19.7, "HSE06": -21.5, "DD-PBE0": -21.9, "HISS": -23.0, "HSE06, relaxed": -21.5}, "range_in_decades": 3.3, "log10_of_D_at_the_edge": {"r²SCAN": -19.8, "HSE06": -26.1, "DD-PBE0": -39.4, "HISS": -35.0, "HSE06, relaxed": -26.5}}, "200 °C": {"log10_of_D_in_cm²/s": {"r²SCAN": -15.4, "DD-PBE0": -17.2, "HISS": -18.0, "HSE06, relaxed": -16.9}, "range_in_decades": 2.6, "log10_of_D_at_the_edge": {"r²SCAN": -15.6, "HSE06": -20.5, "DD-PBE0": -30.9, "HISS": -27.5, "HSE06, relaxed": -20.7}}, "300 °C": {"log10_of_D_in_cm²/s": {"r²SCAN": -12.7, "HSE06": -13.8, "DD-PBE0": -14.1, "HISS": -14.8, "HSE06, relaxed": -13.8}, "range_in_decades": 2.1}, "400 °C": {"log10_of_D_in_cm²/s": {"r²SCAN": -10.8, "HSE06": -11.7, "DD-PBE0": -11.9, "HISS": -12.5, "HSE06, relaxed": -11.7}, "range_in_decades": 1.8, "log10_of_D_at_the_edge": {"r²SCAN": -10.9, "HSE06": -14.2, "DD-PBE0": -21.5, "HISS": -19.1, "HSE06, relaxed": -14.4}}}, "Arrhenius_fit_of_D": {"activation_energy_eV": {"r²SCAN": 1.49, "HSE06": 1.62, "DD-PBE0": 1.66, "HISS": 1.74, "HSE06, relaxed": 1.62}, "log10_of_D0_in_cm²/s": {"r²SCAN": 0.4, "HSE06": 0.4, "DD-PBE0": 0.5, "HISS": 0.5, "HSE06, relaxed": 0.4}}, "notes": ["The defect was undone at 50 minima of charge +2, and the film gained under 0.05 eV at each."], "run_times": ["rough r²SCAN relaxations of a search, in our DFT code, 104 runs (156 atoms): 50 to 1,629 s each on 4 vCPUs (AMD EPYC, Intel Xeon).", "rough r²SCAN searches for saddles, from guesses or nudged elastic bands, with their descents, in our DFT code, 540 runs (155 atoms): 81 to 3,961 s each on 4 vCPUs (AMD EPYC, Intel Xeon).", "rough r²SCAN nudged elastic bands with twice the images, and their saddles and descents, in our DFT code, 3 runs (155 atoms): 555 to 1,100 s each on 8 vCPUs (AMD EPYC, Intel Xeon).", "rough r²SCAN searches for saddles, from guesses or nudged elastic bands, with their descents, in our DFT code, 90 runs (155 atoms): 71 to 1,520 s each on 8 vCPUs (AMD EPYC, Intel Xeon).", "rough r²SCAN relaxations of a search, in our DFT code, 89 runs (156 atoms): 28 to 816 s each on 8 vCPUs (AMD EPYC, AMD EPYC 9755, Intel Xeon).", "r²SCAN relaxation and single point, in our DFT code, 4 runs (155 atoms): 256 to 353 s each on 8 vCPUs (AMD EPYC 9755).", "single points in HSE06, DD-PBE0, HISS, with the search for lower states, in our DFT code, 12 runs (155 atoms): 35 to 44 s each on one H100.", "HSE06 relaxation and single point, in our DFT code, 4 runs (155 atoms): 19 to 21 s each on one H100.", "the whole cell's rough r²SCAN force constants, by finite differences, in our DFT code, 12 runs (155 atoms): 95 to 124 s each on one H100.", "r²SCAN saddle search and single point, in our DFT code, 8 runs (155 atoms): 286 to 470 s each on 8 vCPUs (AMD EPYC 9755).", "HSE06 saddle search and single point, in our DFT code, 8 runs (155 atoms): 22 to 42 s each on one H100.", "the molecule O₂ in each method, in our DFT code (2 atoms): 43 s on one H200."]}